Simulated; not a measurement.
{"material": "P6₃mc CuI(11-20) on Ia-3 Lu₂O₃(100)", "family": "junctions of semiconductors and insulators", "design": {"substrate": "Lu2O3", "film": "CuI P6_3mc", "fit": 1}, "method": "One abrupt interface between two stoichiometric slabs in vacuum, at 0 K, with the film strained to the substrate. Indices are on the axes of each space group's standard setting. Each crystal was relaxed beforehand in r²SCAN+rVV10 in VASP. The learned potential PET-MAD ranked its faces and endings, and with D3 chose the arrangement, and but for magnetic metals and some other magnets set the film's thinning and inner displacements and each slab's far face, which DFT holds as they are. r²SCAN+rVV10 in our DFT code (PAW, 480 eV, dipole correction) relaxed up to 6 Å on each side of the interface, and the same atoms of each slab alone, for up to three pairs of endings. The values are those of the pair with the highest work of separation less the cost of its two cuts, which is the potential's less what the bare slabs gain in DFT. Band edges are those of the unstrained bulk crystals in HSE06, plus any spin–orbit shift from r²SCAN in VASP, lined up by the atoms' potentials in each slab's middle, and followed to the interface along any field there.", "check_against_measurements": {"summary": "The valence offsets were compared with published measurements on 103 pairs, whatever face was measured, and the conduction offsets on 40, many of them derived from measured gaps. They were 0.91 and 0.93 eV off (root mean square). Half of the valence offsets were within 0.38 eV, but 19 missed by over 1 eV, and the worst by 3.9 eV. Sorted afterwards, those with a face that is said to be made neutral by a partly filled plane, or with a warning of a field, did no better than predicting no change, and those with a gap of over 6 eV were about 1.2 eV off. The work and the dipole are unchecked. About a fifth of the library was added after this comparison: most of its magnets, ordered alloys and semimetals, every crystal of over 24 atoms, and those with Pr, Nd or a noble gas.", "properties": {"valence offset": {"bar": "missed, with a mean error in a change of 0.92 eV, against a bar of 0.35 and 1.76 for predicting no change", "least_change_taken_as_resolved": "0.95 eV"}, "conduction offset": {"bar": "missed, with a mean error in a change of 0.70 eV, against a bar of 0.35 and 1.42 for predicting no change", "least_change_taken_as_resolved": "0.95 eV"}}}, "warnings": ["The 4f electrons of Lu are held in the core, as for a trivalent atom, by pslibrary's PAW files with an added f projector that was set by agreement with VASP.", "Only those faces of Lu₂O₃ that have small cells were tried, so it may have one of lower energy.", "Nothing tests how far the two crystals would react in time, or whether this interface could be grown. Other faces, endings or oxygen contents can give very different values."], "caution": "Some of these results are doubtful; see the notes after them.", "substrate": {"formula": "Lu2O3", "space_group": "Ia-3", "face": "(100)", "cells_in_the_ending": 1, "outer_planes_before_relaxing": "O, Lu₂ at 1.2 Å, Lu₂ at 1.6 Å, O₇ at 2.4 Å (the cut goes through a plane of O₈, and leaves it partly filled, with O)", "on_the_relaxed_bare_face": "each element's outermost atom lies at a depth of 0.0 Å for O and 1.2 Å for Lu", "hse06_gap_eV": 5.72, "r2scan_rvv10_gap_without_spin_orbit_coupling_eV": 4.64, "spin_orbit_coupling_included": true, "bare_ionisation_energy_eV": 5.88, "bare_electron_affinity_eV": 0.16}, "film": {"formula": "CuI", "space_group": "P6_3mc", "face": "(11-20)", "cells_in_the_ending": 1, "outer_planes_before_relaxing": "Cu₂I₂, Cu₂I₂ at 2.1 Å", "on_the_relaxed_bare_face": "each element's outermost atom lies at a depth of 0.0 Å for I and 1.2 Å for Cu", "note": "The lattice lengths are the unstrained crystal's, and the bare levels the strained film's.", "hse06_gap_eV": 2.59, "r2scan_rvv10_gap_without_spin_orbit_coupling_eV": 1.72, "spin_orbit_coupling_included": true, "bare_ionisation_energy_eV": 5.44, "bare_electron_affinity_eV": 2.85}, "fit": "2 cells of CuI(11-20) on 1 of Lu₂O₃(100), with [1-10-1] along [001], in 104.8 Å² and 232 atoms; the film is strained by +4.0% and −0.9% in the plane and −1.1% along its normal", "values": {"valence_offset_eV": 1.77, "conduction_offset_eV": -1.35, "work_of_separation_J_per_m2": 1.01, "shortest_distance_across_A": 1.85, "interface_dipole_eV": 1.33, "alignment": "straddling (type I), with the lower conduction edge in CuI and the higher valence edge in CuI"}, "standard_errors": {}, "definitions": {"valence_offset_eV": "The film's valence edge less the substrate's.", "conduction_offset_eV": "The film's conduction edge less the substrate's.", "work_of_separation_J_per_m2": "The energy to part the interface into two relaxed slabs, with the film still strained.", "shortest_distance_across_A": "The shortest distance between an atom of the substrate and one of the film.", "interface_dipole_eV": "How far joining raises the film's levels against the substrate's, from where a common vacuum level puts them."}, "search": ["the learned potential PET-MAD, with D3's dispersion, relaxed 48 placings of 2 pairs of endings, and has a work of separation of 1.00 J/m² for this one", "Lu₂O₃ ends, before relaxing and in one cell of its face, in O, Lu₂ at 1.2 Å, Lu₂ at 1.6 Å, O₇ at 2.4 Å (the cut goes through a plane of O₈, and leaves it partly filled, with O)", "CuI ends, before relaxing and in one cell of its face, in Cu₂I₂, Cu₂I₂ at 2.1 Å"], "other_endings": ["in the same DFT with Lu₂O₃ ending in O₂, Lu₂ at 1.2 Å, Lu₂ at 1.6 Å, O₆ at 2.4 Å (the cut goes through a plane of O₈, and leaves it partly filled, with O₂), which ranks 0.14 J/m² behind: valence offset +2.64 eV, conduction offset −0.49 eV, dipole +0.28 eV and work of separation 0.80 J/m², with a bare ionisation energy of 7.80 eV for Lu₂O₃ and Cu–O nearest across (its joined cell's furthest atom, of Cu, moved 2.24 Å; less sure, for states deep in a bare slab's gap, a rearranged joined cell, a rearranged bare slab and the start of a reaction or of mixing)"], "bonding": "shortest distance across 1.85 Å (Cu–O, the film's atom first); contacts within 1.17 times their covalent radii and 0.7 Å of both atoms' shortest: Cu–O 2.9 per nm² at 1.85–1.93 Å, I–Lu 4.8 per nm² at 3.15–3.56 Å, Cu–Lu 1.0 per nm² at 3.66 Å", "structure": {"cell_A": [[10.239, 0.0, 0.0], [0.0, 10.239, 0.0], [0.0, 0.0, 53.76]], "symbols": "O Lu Lu Lu Lu O O O O O O O O O O O Lu Lu Lu Lu Lu Lu Lu Lu O O O O O O O O O O O O Lu Lu Lu Lu Lu Lu Lu Lu O O O O O O O O O O O O Lu Lu Lu Lu Lu Lu Lu Lu O O O O O O O O O O O O Lu Lu Lu Lu Lu Lu Lu Lu O O O O O O O O O O O O Lu Lu Lu Lu Lu Lu Lu Lu O O O O O O O O O O O O Lu Lu Lu Lu Lu Lu Lu Lu O O O O O O O O O O O O Lu Lu Lu Lu Lu Lu Lu Lu O O O O O O O O O O O Lu Lu Lu Lu O Cu Cu I I Cu Cu I I Cu Cu I I Cu Cu I I Cu Cu I I Cu Cu I I Cu Cu I I Cu Cu I I Cu Cu I I Cu Cu I I Cu Cu I I Cu Cu I I Cu Cu I I Cu Cu I I Cu Cu I I Cu Cu I I Cu Cu I I Cu Cu I I", "substrate_atoms": 160, "positions_from_the_learned_potential_A": [[8.64, 6.4, 6.75], [4.77, 7.44, 7.95], [9.75, 7.62, 7.95], [2.53, 0.13, 8.29], [7.92, 5.1, 8.2], [1.36, 8.55, 8.68], [9.25, 3.62, 8.96], [6.37, 6.76, 8.9], [3.85, 1.58, 8.92], [3.63, 6.19, 9.01], [8.79, 9.01, 9.04], [6.96, 0.85, 9.17], [6.46, 4.0, 9.39], [1.24, 1.13, 9.48], [9.1, 6.34, 9.52], [4.07, 9.03, 9.05], [7.63, 7.8, 10.39], [7.76, 2.46, 10.14], [2.67, 2.43, 10.45], [2.55, 7.62, 10.35], [5.29, 0.43, 10.18], [10.12, 4.73, 10.5], [10.18, 9.93, 10.35], [5.22, 5.33, 10.36], [9.19, 1.22, 11.44], [4.03, 3.87, 11.41], [6.14, 9.03, 11.4], [1.13, 6.34, 11.36], [3.58, 1.1, 11.74], [1.57, 9.1, 11.66], [6.69, 6.24, 11.72], [8.69, 4.01, 11.78], [3.88, 6.68, 11.83], [6.37, 1.62, 11.81], [8.98, 8.69, 11.87], [1.26, 3.55, 11.73], [2.58, 5.12, 12.62], [7.64, 0.05, 12.6], [9.9, 2.55, 12.96], [0.33, 7.69, 12.95], [5.44, 7.68, 12.95], [4.82, 2.54, 12.96], [7.67, 5.12, 13.3], [2.56, 10.23, 13.28], [6.35, 3.56, 14.09], [3.89, 8.68, 14.09], [1.23, 1.56, 14.09], [9.01, 6.68, 14.09], [6.68, 9.13, 14.21], [8.68, 1.11, 14.21], [3.56, 4.01, 14.21], [1.56, 6.23, 14.21], [1.11, 9.01, 14.54], [6.23, 6.35, 14.54], [4.01, 1.23, 14.54], [9.13, 3.89, 14.54], [2.56, 2.56, 15.54], [2.56, 7.68, 15.54], [7.68, 7.68, 15.54], [7.68, 2.56, 15.54], [0.0, 5.46, 15.54], [5.12, 9.9, 15.54], [5.12, 4.78, 15.54], [0.0, 0.34, 15.54], [4.01, 6.35, 16.54], [9.13, 9.01, 16.54], [1.11, 3.89, 16.54], [6.23, 1.23, 16.54], [8.68, 6.23, 16.87], [6.68, 4.01, 16.87], [1.56, 1.11, 16.87], [3.56, 9.13, 16.87], [9.01, 1.56, 16.99], [1.23, 6.68, 16.99], [3.89, 3.56, 16.99], [6.35, 8.68, 16.99], [7.68, 0.0, 17.76], [2.56, 5.12, 17.76], [4.78, 7.68, 18.1], [5.46, 2.56, 18.1], [0.34, 2.56, 18.1], [9.9, 7.68, 18.1], [2.56, 0.0, 18.44], [7.68, 5.12, 18.44], [1.23, 8.68, 19.21], [9.01, 3.56, 19.21], [6.35, 6.68, 19.21], [3.89, 1.56, 19.21], [1.56, 4.01, 19.33], [3.56, 6.23, 19.33], [8.68, 9.13, 19.33], [6.68, 1.11, 19.33], [6.23, 3.89, 19.66], [1.11, 1.23, 19.66], [9.13, 6.35, 19.66], [4.01, 9.01, 19.66], [7.68, 7.68, 20.66], [7.68, 2.56, 20.66], [2.56, 2.56, 20.66], [2.56, 7.68, 20.66], [5.12, 0.34, 20.66], [0.0, 4.78, 20.66], [0.0, 9.9, 20.66], [5.12, 5.46, 20.66], [9.13, 1.23, 21.66], [4.01, 3.89, 21.66], [6.23, 9.01, 21.66], [1.11, 6.35, 21.66], [3.56, 1.11, 21.99], [1.56, 9.13, 21.99], [6.68, 6.23, 21.99], [8.68, 4.01, 21.99], [3.89, 6.68, 22.11], [6.35, 1.56, 22.11], [9.01, 8.68, 22.11], [1.23, 3.56, 22.11], [2.57, 5.12, 22.89], [7.67, 0.01, 22.9], [9.91, 2.56, 23.24], [0.34, 7.69, 23.25], [5.42, 7.7, 23.24], [4.8, 2.56, 23.23], [7.68, 5.14, 23.58], [2.59, 10.19, 23.59], [6.36, 3.57, 24.32], [3.88, 8.64, 24.42], [1.26, 1.55, 24.34], [9.0, 6.7, 24.5], [6.65, 9.16, 24.48], [8.67, 1.12, 24.48], [3.56, 3.99, 24.46], [1.55, 6.23, 24.44], [1.06, 9.02, 24.77], [6.22, 6.38, 24.78], [4.1, 1.21, 24.8], [9.13, 3.9, 24.83], [2.62, 2.5, 25.76], [2.5, 7.74, 26.04], [7.57, 7.82, 25.78], [7.66, 2.6, 25.82], [0.11, 5.5, 25.74], [5.03, 9.84, 26.01], [5.08, 4.88, 25.8], [10.23, 0.31, 25.81], [3.81, 6.23, 26.75], [9.0, 9.1, 26.72], [1.14, 3.87, 26.73], [6.24, 1.23, 27.1], [6.66, 4.05, 27.13], [1.48, 1.19, 27.19], [3.33, 9.35, 27.1], [8.93, 1.65, 27.34], [1.1, 6.57, 27.27], [3.9, 3.47, 27.25], [6.4, 8.7, 27.29], [7.74, 10.12, 27.99], [2.46, 5.12, 27.99], [5.51, 2.82, 28.28], [0.4, 2.57, 28.23], [1.66, 3.73, 29.44], [6.85, 4.38, 45.76], [3.54, 2.57, 45.76], [3.68, 0.35, 47.01], [4.63, 4.53, 47.01], [4.92, 6.11, 45.04], [5.26, 0.65, 45.04], [1.18, 3.15, 44.9], [7.43, 2.02, 44.91], [7.23, 3.81, 43.08], [2.97, 2.95, 43.08], [3.93, 0.56, 42.8], [4.83, 4.77, 42.8], [4.74, 6.44, 40.8], [5.6, 0.46, 40.8], [1.47, 3.16, 40.8], [7.44, 2.31, 40.8], [7.3, 3.88, 38.72], [3.04, 3.02, 38.71], [4.03, 0.6, 38.72], [4.88, 4.87, 38.72], [4.74, 6.44, 36.63], [5.6, 0.46, 36.63], [1.47, 3.16, 36.63], [7.44, 2.31, 36.63], [7.33, 3.93, 34.59], [3.06, 3.01, 34.6], [3.99, 0.57, 34.57], [4.9, 4.86, 34.57], [4.59, 6.51, 32.62], [5.74, 0.49, 32.73], [1.51, 3.15, 32.56], [7.51, 2.34, 32.48], [7.25, 4.32, 30.92], [2.79, 2.44, 30.12], [4.4, 0.6, 30.35], [4.91, 5.1, 30.37], [1.73, 9.5, 45.76], [8.66, 7.69, 45.76], [8.8, 5.47, 47.01], [9.75, 9.65, 47.01], [10.04, 0.99, 45.04], [0.14, 5.77, 45.04], [6.3, 8.27, 44.9], [2.31, 7.14, 44.91], [2.11, 8.93, 43.08], [8.09, 8.07, 43.08], [9.05, 5.68, 42.8], [9.95, 9.89, 42.8], [9.86, 1.32, 40.8], [0.48, 5.58, 40.8], [6.59, 8.28, 40.8], [2.32, 7.43, 40.8], [2.18, 9.0, 38.72], [8.16, 8.14, 38.71], [9.15, 5.72, 38.72], [10.0, 9.99, 38.72], [9.86, 1.32, 36.63], [0.48, 5.58, 36.63], [6.59, 8.28, 36.63], [2.32, 7.43, 36.63], [2.17, 8.88, 34.47], [8.19, 8.12, 34.57], [9.19, 5.73, 34.5], [10.02, 9.97, 34.56], [9.95, 1.35, 32.54], [0.5, 5.58, 32.35], [6.57, 8.28, 32.5], [2.26, 7.49, 32.3], [2.85, 0.48, 28.34], [8.57, 7.97, 30.95], [9.22, 5.67, 30.16], [9.88, 10.07, 30.35]], "relaxed_positions_A": [[8.64, 6.4, 6.75], [4.77, 7.44, 7.95], [9.75, 7.62, 7.95], [2.53, 0.13, 8.29], [7.92, 5.1, 8.2], [1.36, 8.55, 8.68], [9.25, 3.62, 8.96], [6.37, 6.76, 8.9], [3.85, 1.58, 8.92], [3.63, 6.19, 9.01], [8.79, 9.01, 9.04], [6.96, 0.85, 9.17], [6.46, 4.0, 9.39], [1.24, 1.13, 9.48], [9.1, 6.34, 9.52], [4.07, 9.03, 9.05], [7.63, 7.8, 10.39], [7.76, 2.46, 10.14], [2.67, 2.43, 10.45], [2.55, 7.62, 10.35], [5.29, 0.43, 10.18], [10.12, 4.73, 10.5], [10.18, 9.93, 10.35], [5.22, 5.33, 10.36], [9.19, 1.22, 11.44], [4.03, 3.87, 11.41], [6.14, 9.03, 11.4], [1.13, 6.34, 11.36], [3.58, 1.1, 11.74], [1.57, 9.1, 11.66], [6.69, 6.24, 11.72], [8.69, 4.01, 11.78], [3.88, 6.68, 11.83], [6.37, 1.62, 11.81], [8.98, 8.69, 11.87], [1.26, 3.55, 11.73], [2.58, 5.12, 12.62], [7.64, 0.05, 12.6], [9.9, 2.55, 12.96], [0.33, 7.69, 12.95], [5.44, 7.68, 12.95], [4.82, 2.54, 12.96], [7.67, 5.12, 13.3], [2.56, 10.23, 13.28], [6.35, 3.56, 14.09], [3.89, 8.68, 14.09], [1.23, 1.56, 14.09], [9.01, 6.68, 14.09], [6.68, 9.13, 14.21], [8.68, 1.11, 14.21], [3.56, 4.01, 14.21], [1.56, 6.23, 14.21], [1.11, 9.01, 14.54], [6.23, 6.35, 14.54], [4.01, 1.23, 14.54], [9.13, 3.89, 14.54], [2.56, 2.56, 15.54], [2.56, 7.68, 15.54], [7.68, 7.68, 15.54], [7.68, 2.56, 15.54], [0.0, 5.46, 15.54], [5.12, 9.9, 15.54], [5.12, 4.78, 15.54], [0.0, 0.34, 15.54], [4.01, 6.35, 16.54], [9.13, 9.01, 16.54], [1.11, 3.89, 16.54], [6.23, 1.23, 16.54], [8.68, 6.23, 16.87], [6.68, 4.01, 16.87], [1.56, 1.11, 16.87], [3.56, 9.13, 16.87], [9.01, 1.56, 16.99], [1.23, 6.68, 16.99], [3.89, 3.56, 16.99], [6.35, 8.68, 16.99], [7.68, 0.0, 17.76], [2.56, 5.12, 17.76], [4.78, 7.68, 18.1], [5.46, 2.56, 18.1], [0.34, 2.56, 18.1], [9.9, 7.68, 18.1], [2.56, 0.0, 18.44], [7.68, 5.12, 18.44], [1.23, 8.68, 19.21], [9.01, 3.56, 19.21], [6.35, 6.68, 19.21], [3.89, 1.56, 19.21], [1.56, 4.01, 19.33], [3.56, 6.23, 19.33], [8.68, 9.13, 19.33], [6.68, 1.11, 19.33], [6.23, 3.89, 19.66], [1.11, 1.23, 19.66], [9.13, 6.35, 19.66], [4.01, 9.01, 19.66], [7.68, 7.68, 20.66], [7.68, 2.56, 20.66], [2.56, 2.56, 20.66], [2.56, 7.68, 20.66], [5.12, 0.34, 20.66], [0.0, 4.78, 20.66], [0.0, 9.9, 20.66], [5.12, 5.46, 20.66], [9.13, 1.23, 21.66], [4.01, 3.89, 21.66], [6.23, 9.01, 21.66], [1.11, 6.35, 21.66], [3.56, 1.11, 21.99], [1.56, 9.13, 21.99], [6.68, 6.23, 21.99], [8.68, 4.01, 21.99], [3.89, 6.68, 22.11], [6.35, 1.56, 22.11], [9.01, 8.68, 22.11], [1.23, 3.56, 22.11], [2.57, 5.12, 22.86], [7.67, 0.01, 22.88], [9.9, 2.56, 23.21], [0.34, 7.7, 23.23], [5.42, 7.7, 23.22], [4.79, 2.56, 23.21], [7.68, 5.14, 23.57], [2.59, 10.2, 23.58], [6.36, 3.58, 24.3], [3.88, 8.65, 24.39], [1.24, 1.55, 24.3], [9.01, 6.7, 24.48], [6.65, 9.16, 24.44], [8.66, 1.14, 24.45], [3.55, 3.99, 24.42], [1.56, 6.24, 24.4], [1.08, 9.03, 24.75], [6.23, 6.38, 24.76], [4.07, 1.22, 24.77], [9.13, 3.91, 24.8], [2.61, 2.52, 25.69], [2.52, 7.74, 25.97], [7.57, 7.83, 25.74], [7.67, 2.61, 25.77], [0.14, 5.49, 25.68], [5.03, 9.85, 25.94], [5.08, 4.87, 25.75], [10.23, 0.33, 25.74], [3.8, 6.2, 26.67], [8.98, 9.15, 26.64], [1.15, 3.87, 26.68], [6.25, 1.25, 26.99], [6.63, 4.03, 27.06], [1.48, 1.19, 27.09], [3.36, 9.33, 27.03], [8.95, 1.68, 27.28], [1.11, 6.57, 27.19], [3.9, 3.47, 27.17], [6.4, 8.74, 27.22], [7.73, 10.16, 27.89], [2.46, 5.11, 27.91], [5.49, 2.8, 28.18], [0.44, 2.55, 28.18], [1.72, 3.71, 29.36], [6.84, 4.36, 45.72], [3.53, 2.55, 45.73], [3.68, 0.34, 46.97], [4.63, 4.51, 46.98], [4.92, 6.09, 45.01], [5.26, 0.63, 45.01], [1.17, 3.14, 44.87], [7.42, 2.0, 44.87], [7.23, 3.8, 43.05], [2.96, 2.93, 43.04], [3.93, 0.54, 42.76], [4.83, 4.76, 42.77], [4.74, 6.42, 40.77], [5.6, 0.44, 40.76], [1.47, 3.14, 40.77], [7.44, 2.29, 40.77], [7.3, 3.86, 38.68], [3.04, 3.0, 38.68], [4.03, 0.58, 38.68], [4.88, 4.85, 38.68], [4.74, 6.42, 36.59], [5.6, 0.44, 36.59], [1.47, 3.14, 36.59], [7.44, 2.29, 36.6], [7.33, 3.92, 34.54], [3.05, 2.99, 34.54], [3.99, 0.55, 34.54], [4.89, 4.84, 34.53], [4.62, 6.46, 32.55], [5.67, 0.49, 32.63], [1.5, 3.1, 32.5], [7.49, 2.32, 32.46], [7.26, 4.36, 30.97], [2.81, 2.35, 29.97], [4.48, 0.53, 30.22], [4.93, 5.05, 30.31], [1.72, 9.48, 45.72], [8.65, 7.67, 45.73], [8.8, 5.46, 46.97], [9.75, 9.63, 46.98], [10.04, 0.97, 45.01], [0.14, 5.75, 45.01], [6.29, 8.26, 44.87], [2.3, 7.12, 44.87], [2.11, 8.92, 43.05], [8.08, 8.05, 43.04], [9.05, 5.66, 42.76], [9.95, 9.87, 42.77], [9.86, 1.3, 40.77], [0.48, 5.56, 40.76], [6.59, 8.26, 40.77], [2.32, 7.41, 40.77], [2.18, 8.98, 38.68], [8.16, 8.12, 38.68], [9.15, 5.7, 38.68], [10.0, 9.97, 38.68], [9.86, 1.3, 36.59], [0.48, 5.56, 36.59], [6.59, 8.26, 36.59], [2.32, 7.41, 36.6], [2.16, 8.87, 34.44], [8.18, 8.11, 34.52], [9.19, 5.71, 34.47], [10.0, 9.96, 34.52], [9.91, 1.3, 32.46], [0.53, 5.52, 32.33], [6.55, 8.27, 32.47], [2.27, 7.46, 32.28], [2.81, 0.44, 28.27], [8.54, 7.96, 30.94], [9.24, 5.67, 30.16], [9.87, 10.03, 30.26]], "largest_force_eV_per_A": 0.046}, "notes_on_the_results": {"known_limit": "Where our DFT code holds a lanthanide's 4f shell in the core, it uses pslibrary's PAW files with an added f projector. That projector was set by agreement with VASP, so a repeat in VASP isn't wholly independent. ", "warnings": ["Alone, the slab of Lu₂O₃ has states deep in its gap, as a face that isn't fully reconstructed does. Its bare levels, the dipole and the work may therefore be far from a real surface's, and so may the line-up where the crystals hardly bond.", "The joined cell has rearranged, moving an atom of Cu in CuI by 2.8 Å, and another search could end elsewhere.", "The crystals have begun to react or mix, and the values include that. These atoms have lost at least half of their shortest bonds to their own crystal, and are bonded to the other: 1 Cu of CuI (from I to O).", "Alone, the slab of CuI has rearranged, moving an atom of Cu by 1.5 Å. Its bare levels are that slab's, and the work is measured against it."]}, "run_times": ["structure search with the learned potential PET-MAD and D3 (232 atoms): 928 s on 16 vCPUs (Intel Xeon).", "r²SCAN+rVV10 potentials and edges of a bulk crystal in our DFT code (40 atoms): 13 s on 16 vCPUs (AMD EPYC).", "HSE06 band edges of a bulk crystal in our DFT code (40 atoms): 102 s on 60 vCPUs (AMD EPYC).", "r²SCAN+rVV10 potentials and edges of a bulk crystal in our DFT code (4 atoms): 6 s on 16 vCPUs (AMD EPYC).", "HSE06 band edges of a bulk crystal in our DFT code (4 atoms): 8 s on 16 vCPUs (AMD EPYC).", "r²SCAN+rVV10 relaxation of a slab in our DFT code, 4 runs (160 to 232 atoms): 520 to 7,353 s each on 16 vCPUs (AMD EPYC).", "r²SCAN+rVV10 single point of a slab in our DFT code, 4 runs (160 to 232 atoms): 361 to 2,635 s each on 16 vCPUs (AMD EPYC, Intel Xeon).", "r²SCAN+rVV10 relaxation of a slab in our DFT code (72 atoms): 32 s on 16 vCPUs (AMD EPYC).", "r²SCAN+rVV10 single point of a slab in our DFT code (72 atoms): 32 s on 16 vCPUs (AMD EPYC)."]}